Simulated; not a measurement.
{"formula": "CaV2O2F8", "space_group": "C2/m", "property": "band gap", "method": {"name": "HSE06, without phonons or spin–orbit coupling, but for the values that name the coupling", "program": "dft"}, "notes": ["Coordinates of k are in the reciprocal axes of the conventional cell."], "values": {"band_gap_eV": 5.25, "gap_type": "indirect", "valence_top_at": "zone-boundary point k = (0.5, 0.5, −0.5)", "conduction_bottom_at": "Γ", "least_direct_gap_eV": 5.33, "least_direct_gap_at": "Γ", "band_gap_with_spin_orbit_eV": 5.25}, "structure": {"cell": {"a": 7.203, "b": 7.286, "c": 7.346, "beta": 114.72}, "sites": [["Ca", "2a", 0, 0, 0], ["V", "4i", 0.3471, 0, 0.7496], ["O", "4i", 0.3286, 0, 0.5317], ["F", "4i", 0.0877, 0, 0.7233], ["F", "4i", 0.3722, 0, 0.0897], ["F", "8j", 0.1428, 0.2565, 0.1939]], "relaxed_in": "r²SCAN+rVV10", "starting_structure": "a guess, made by putting other elements into another crystal's structure, and relaxing or resizing it with learned potentials"}, "ground_state": {"method": "r²SCAN+rVV10", "program": "dft", "energy_above_hull_meV_per_atom": 0, "band_gap_eV": 3.63, "magnetic_order": "none"}, "notes_on_the_results": {"notes": ["Spin–orbit coupling doesn't change the gap in r²SCAN on this structure, and so is taken not to change HSE06's."], "on_the_method": {"known_error": "In our tests on 35 oxides of early transition metals to which it gave over 4 eV, HSE06's gap was always wider than the measured one, mostly an edge of absorption, by 1.0 eV on average."}}, "run_times": {"this_property": ["HSE06 single point with band energies (13 atoms, 45 k-points, bands at 7 k-points): 17 s on 16 vCPUs (AMD EPYC).", "r²SCAN single point, 2 runs (13 atoms): 9 s (75 k-points) and 18 s (243 k-points) on 4 vCPUs (AMD EPYC).", "r²SCAN single point with band energies (13 atoms, 75 k-points, bands at 109 k-points): 9 s on 16 vCPUs (AMD EPYC).", "r²SCAN single point with band energies (13 atoms, 75 k-points, bands at 53 k-points): 15 s on 4 vCPUs (AMD EPYC).", "r²SCAN+SOC single point with band energies (13 atoms, 75 k-points, with a search for the band edges over many further k-points): 7 s on 16 vCPUs (AMD EPYC).", "Together these used 12 vCPU-minutes.", "Of these, the runs added for a study of the band edges with spin–orbit coupling (methods run: r²SCAN, r²SCAN+SOC) used 7.1 vCPU-minutes.", "A calculation may also rest on runs that weren't added for it."]}}